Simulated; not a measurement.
{"formula": "Fr2PdBr6", "space_group": "Fm-3m", "property": "effective masses", "method": {"name": "r²SCAN+rVV10 without spin–orbit coupling or phonons, as the bare bands' conductivity masses, averaged over each edge's carriers at 300 K", "program": "The DFT code and BoltzTraP2 26.3.1"}, "notes": ["The distance to the next band is the least at one k-point, among the states within 0.1 eV of the edge.", "Spin–orbit coupling on its heavy atoms can change the masses markedly.", "Spin–orbit coupling splits a degenerate valence top, and in our tests on nine cubic crystals made the holes' density-of-states mass 1.8 times lighter.", "The remaining notes are on the crystal's structure and ground state.", "Rough estimates, from structures that learned potentials relaxed, put some other structures of this formula higher, and DFT didn't calculate them.", "Nearly all the compounds of Fr from which the hull is built are copies of like elements' compounds, so a missing competing phase is likelier than usual."], "caution": "Some of these results are doubtful; see the notes after them.", "structure": {"cell": {"a": 10.712}, "sites": [["Fr", "8c", 0.25, 0.25, 0.25], ["Pd", "4a", 0, 0, 0], ["Br", "24e", 0.2329, 0, 0]], "relaxed_in": "r²SCAN+rVV10", "starting_structure": "a guess, made by putting other elements into another crystal's structure, with its cell estimated from like compounds, by learned potentials and a fit to DFT's volumes"}, "values": {"electron_mass_mₑ": 0.64, "electron_density_of_states_mass_mₑ": 1.3, "effective_density_of_conduction_states_at_300_K_per_cm3": 3.5e+19, "conduction_bottom_at": "X", "distance_to_the_next_conduction_band_eV": 0.74, "hole_mass_mₑ": 1.9, "hole_density_of_states_mass_mₑ": 7.2, "effective_density_of_valence_states_at_300_K_per_cm3": 4.8e+20, "valence_top_at": "Γ", "distance_to_the_next_valence_band_eV": 0.0}, "ground_state": {"method": "r²SCAN+rVV10", "program": "dft", "energy_above_hull_meV_per_atom": 0, "magnetic_order": "none"}, "notes_on_the_results": {"notes": ["Three bands meet at the valence top, to within 5 meV.", "The gap of these bands, 0.84 eV, is well under HSE06's with spin–orbit coupling, 1.46, so their edges may be other states than the real ones, or have other shapes.", "The remaining notes are on the crystal's structure and ground state.", "In our tests on compounds of Rh, Ir, Pd, Pt or Au with oxygen or a halogen, so narrow a gap in r²SCAN+rVV10 was typically 45 to 65% narrower than HSE06's, which may itself be too wide."], "on_the_method": {"known_error": "These bands' gap is far from HSE06's, which our tests don't cover, and a light band's mass can then be off by a factor of two or more."}}, "run_times": {"this_property": ["r²SCAN+rVV10 single point with band energies, 2 runs (9 atoms, 4×4×4 k-mesh): 16 s (bands at 1 k-point) and 21 s (bands at 16 k-points) on 4 vCPUs (Intel Xeon).", "r²SCAN+rVV10 single point with band energies, 4 runs (9 atoms, 4×4×4 k-mesh): from 9 s (bands at 165 k-points) to 27 s (bands at 320 k-points) on 16 vCPUs, summing to 61 s.", "BoltzTraP2, band interpolation and Boltzmann transport (9 atoms, 7 bands, 237 irreducible k-points): 4 s on 4 vCPUs (AMD EPYC).", "Together these used 19 vCPU-minutes."]}}